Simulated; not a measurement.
{"material": "F-43m ZnSe(110) on P4mm BaTiO₃(110)", "family": "junctions of semiconductors and insulators", "design": {"substrate": "BaTiO3", "film": "ZnSe", "fit": 1}, "method": "One abrupt interface between two stoichiometric slabs in vacuum, at 0 K, with the film strained to the substrate. Indices are on the axes of each space group's standard setting. Each crystal was relaxed beforehand in r²SCAN+rVV10 in VASP. The learned potential PET-MAD ranked its faces and endings, and with D3 chose the arrangement, and but for magnetic metals and some other magnets set the film's thinning and inner displacements and each slab's far face, which DFT holds as they are. r²SCAN+rVV10 in our DFT code (PAW, 480 eV, dipole correction) relaxed up to 6 Å on each side of the interface, and the same atoms of each slab alone, for up to three pairs of endings. The values are those of the pair with the highest work of separation less the cost of its two cuts, which is the potential's less what the bare slabs gain in DFT. Band edges are those of the unstrained bulk crystals in HSE06, plus any spin–orbit shift from r²SCAN in VASP, lined up by the atoms' potentials in each slab's middle, and followed to the interface along any field there.", "check_against_measurements": {"summary": "The valence offsets were compared with published measurements on 103 pairs, whatever face was measured, and the conduction offsets on 40, many of them derived from measured gaps. They were 0.91 and 0.93 eV off (root mean square). Half of the valence offsets were within 0.38 eV, but 19 missed by over 1 eV, and the worst by 3.9 eV. Sorted afterwards, those with a face that is said to be made neutral by a partly filled plane, or with a warning of a field, did no better than predicting no change, and those with a gap of over 6 eV were about 1.2 eV off. The work and the dipole are unchecked. About a fifth of the library was added after this comparison: most of its magnets, ordered alloys and semimetals, every crystal of over 24 atoms, and those with Pr, Nd or a noble gas.", "properties": {"valence offset": {"bar": "missed, with a mean error in a change of 0.92 eV, against a bar of 0.35 and 1.76 for predicting no change", "least_change_taken_as_resolved": "0.95 eV"}, "conduction offset": {"bar": "missed, with a mean error in a change of 0.70 eV, against a bar of 0.35 and 1.42 for predicting no change", "least_change_taken_as_resolved": "0.95 eV"}}}, "known_limit": "Our DFT code often warns that a k-mesh, which is shifted off Γ, lacks the crystal's symmetry. For 107 bulk crystals with that warning, the HSE06 gaps were within 0.1 eV of VASP's. Its effect on the slabs is untested.", "warnings": ["Nothing tests how far the two crystals would react in time, or whether this interface could be grown. Other faces, endings or oxygen contents can give very different values."], "caution": "Some of these results are doubtful; see the notes after them.", "substrate": {"formula": "BaTiO3", "space_group": "P4mm", "lattice_lengths_A": [3.976, 3.976, 4.038], "face": "(110)", "cells_in_the_ending": 1, "outer_planes_before_relaxing": "O, BaTiO at 1.4 Å, O₂ at 2.8 Å (the cut goes through a plane of O₂, and leaves it partly filled, with O)", "on_the_relaxed_bare_face": "each element's outermost atom lies at a depth of 0.0 Å for O, 1.0 Å for Ba and 1.2 Å for Ti", "hse06_gap_eV": 3.28, "r2scan_rvv10_gap_without_spin_orbit_coupling_eV": 2.21, "spin_orbit_coupling_included": true, "bare_ionisation_energy_eV": 6.91, "bare_electron_affinity_eV": 3.62}, "film": {"formula": "ZnSe", "space_group": "F-43m", "lattice_lengths_A": [5.645, 5.645, 5.645], "face": "(110)", "cells_in_the_ending": 1, "outer_planes_before_relaxing": "ZnSe, ZnSe at 2.0 Å", "on_the_relaxed_bare_face": "each element's outermost atom lies at a depth of 0.0 Å for Se and 0.6 Å for Zn", "note": "The lattice lengths are the unstrained crystal's, and the bare levels the strained film's.", "hse06_gap_eV": 2.34, "r2scan_rvv10_gap_without_spin_orbit_coupling_eV": 1.87, "spin_orbit_coupling_included": true, "bare_ionisation_energy_eV": 6.16, "bare_electron_affinity_eV": 3.82}, "fit": "1 cell of ZnSe(110) on 1 of BaTiO₃(110), with [1-10] along [001], in 22.7 Å² and 55 atoms; the film is strained by +1.2% and −0.4% in the plane and +0.0% along its normal", "values": {"valence_offset_eV": 2.63, "conduction_offset_eV": 1.69, "work_of_separation_J_per_m2": 1.06, "shortest_distance_across_A": 2.0, "interface_dipole_eV": 1.89, "alignment": "staggered (type II), with the lower conduction edge in BaTiO₃ and the higher valence edge in ZnSe"}, "standard_errors": {}, "definitions": {"valence_offset_eV": "The film's valence edge less the substrate's.", "conduction_offset_eV": "The film's conduction edge less the substrate's.", "work_of_separation_J_per_m2": "The energy to part the interface into two relaxed slabs, with the film still strained.", "shortest_distance_across_A": "The shortest distance between an atom of the substrate and one of the film.", "interface_dipole_eV": "How far joining raises the film's levels against the substrate's, from where a common vacuum level puts them."}, "search": ["the learned potential PET-MAD, with D3's dispersion, relaxed 32 placings, and has a work of separation of 1.12 J/m² for this one", "BaTiO₃ ends, before relaxing and in one cell of its face, in O, BaTiO at 1.4 Å, O₂ at 2.8 Å (the cut goes through a plane of O₂, and leaves it partly filled, with O)", "ZnSe ends, before relaxing and in one cell of its face, in ZnSe, ZnSe at 2.0 Å"], "other_endings": [], "bonding": "shortest distance across 2.00 Å (Zn–O, the film's atom first); contacts within 1.17 times their covalent radii and 0.7 Å of both atoms' shortest: Zn–O 4.4 per nm² at 2.00 Å, Se–Ba 4.4 per nm² at 3.23 Å", "structure": {"cell_A": [[4.038, 0.0, 0.0], [0.0, 5.623, 0.0], [0.0, 0.0, 53.76]], "symbols": "O Ba Ti O O O Ba Ti O O O Ba Ti O O O Ba Ti O O O Ba Ti O O O Ba Ti O O O Ba Ti O O Zn Se Zn Se Zn Se Zn Se Zn Se Zn Se Zn Se Zn Se Zn Se Zn Se", "substrate_atoms": 35, "positions_from_the_learned_potential_A": [[1.97, 1.4, 7.31], [4.04, 5.62, 8.33], [2.06, 2.59, 8.57], [3.96, 2.93, 8.49], [1.96, 4.35, 9.82], [1.98, 1.46, 9.98], [0.02, 2.79, 11.33], [2.1, 5.54, 11.29], [3.95, 5.61, 11.28], [1.97, 1.41, 12.71], [1.97, 4.22, 12.71], [0.01, 0.0, 14.12], [2.09, 2.81, 14.12], [3.95, 2.81, 14.12], [1.97, 4.22, 15.52], [1.97, 1.41, 15.52], [0.01, 2.81, 16.93], [2.09, 0.0, 16.93], [3.95, 0.0, 16.93], [1.97, 1.41, 18.33], [1.97, 4.22, 18.33], [0.01, 0.0, 19.74], [2.09, 2.81, 19.74], [3.95, 2.81, 19.74], [1.98, 4.24, 21.2], [1.97, 1.44, 21.14], [0.02, 2.83, 22.51], [2.11, 5.59, 22.57], [3.93, 0.03, 22.58], [1.97, 1.49, 23.91], [1.93, 4.41, 24.08], [0.0, 0.11, 25.63], [2.1, 2.74, 25.2], [3.94, 2.95, 25.23], [1.94, 1.67, 26.66], [3.93, 0.13, 45.83], [1.92, 1.24, 46.45], [1.92, 2.52, 44.38], [3.94, 3.92, 44.29], [3.94, 5.35, 42.29], [1.92, 1.13, 42.33], [1.92, 2.53, 40.32], [3.94, 3.92, 40.32], [3.94, 5.34, 38.33], [1.92, 1.11, 38.33], [1.92, 2.53, 36.33], [3.94, 3.92, 36.33], [3.94, 5.34, 34.34], [1.92, 1.11, 34.34], [1.92, 2.53, 32.33], [3.94, 3.92, 32.37], [3.93, 5.32, 30.36], [1.91, 1.1, 30.36], [1.92, 2.58, 28.42], [3.94, 3.98, 28.37]], "relaxed_positions_A": [[1.97, 1.4, 7.31], [4.04, 5.62, 8.33], [2.06, 2.59, 8.57], [3.96, 2.93, 8.49], [1.96, 4.35, 9.82], [1.98, 1.46, 9.98], [0.02, 2.79, 11.33], [2.1, 5.54, 11.29], [3.95, 5.61, 11.28], [1.97, 1.41, 12.71], [1.97, 4.22, 12.71], [0.01, 0.0, 14.12], [2.09, 2.81, 14.12], [3.95, 2.81, 14.12], [1.97, 4.22, 15.52], [1.97, 1.41, 15.52], [0.01, 2.81, 16.93], [2.09, 0.0, 16.93], [3.95, 0.0, 16.93], [1.97, 1.41, 18.33], [1.97, 4.22, 18.33], [0.01, 0.0, 19.74], [2.09, 2.81, 19.74], [3.95, 2.81, 19.74], [1.98, 4.24, 21.18], [1.97, 1.45, 21.12], [0.02, 2.83, 22.51], [2.11, 5.59, 22.58], [3.94, 0.03, 22.56], [1.98, 1.5, 23.89], [1.94, 4.42, 24.08], [0.01, 0.11, 25.63], [2.1, 2.73, 25.2], [3.94, 2.93, 25.2], [1.95, 1.64, 26.64], [3.92, 0.11, 45.81], [1.9, 1.22, 46.43], [1.9, 2.5, 44.36], [3.92, 3.9, 44.27], [3.92, 5.33, 42.27], [1.9, 1.11, 42.31], [1.9, 2.51, 40.3], [3.92, 3.9, 40.3], [3.92, 5.32, 38.31], [1.9, 1.09, 38.31], [1.9, 2.51, 36.31], [3.92, 3.9, 36.31], [3.92, 5.32, 34.32], [1.9, 1.09, 34.32], [1.9, 2.51, 32.32], [3.92, 3.9, 32.33], [3.92, 5.3, 30.33], [1.9, 1.07, 30.33], [1.9, 2.55, 28.42], [3.91, 3.95, 28.32]], "largest_force_eV_per_A": 0.058}, "notes_on_the_results": {"warnings": ["BaTiO₃'s bare levels, and so the dipole, are those of its partly filled plane, and may be far from a real surface's. So may the line-up, where the crystals hardly bond."]}, "run_times": ["structure search with the learned potential PET-MAD and D3 (55 atoms): 137 s on 16 vCPUs (AMD EPYC).", "r²SCAN+rVV10 potentials and edges of a bulk crystal in our DFT code, 2 runs (2 to 5 atoms): 5 to 7 s each on 16 vCPUs (Intel Xeon).", "HSE06 band edges of a bulk crystal in our DFT code, 2 runs (2 to 5 atoms): 6 to 14 s each on 16 vCPUs (AMD EPYC, Intel Xeon).", "r²SCAN+rVV10 relaxation of a slab in our DFT code, 3 runs (20 to 55 atoms): 23 to 157 s each on 16 vCPUs (AMD EPYC, Intel Xeon).", "r²SCAN+rVV10 single point of a slab in our DFT code, 3 runs (20 to 55 atoms): 12 to 56 s each on 16 vCPUs (AMD EPYC)."]}